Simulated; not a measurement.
{"formula": "Y2Rh12Sb7", "space_group": "P-3", "property": "orbital make-up of the electronic states", "method": {"name": "r²SCAN, with Löwdin's projections of the states", "program": "our DFT code", "known_error": "In our tests on 61 crystals, our DFT code and VASP agreed within 0.05 eV on a centre and 1 point on a share nine times in ten, but another choice of orbitals often changes a share by 10 to 60% of itself, and typically moves a centre by 0.1 eV, or by 0.3 for an early metal's d and 0.7 for a metal's p."}, "notes": ["Our DFT code projects the states on free atoms' orbitals, made orthogonal by Löwdin's method, and our own script averages over energy, so counts and shares are approximate.", "A shell's centre is the mean energy of the middle 80% of its filled states, over all its element's atoms, and its marks are the means around their 10% and 90% points. Its count includes its share of the bonds, so a formally empty shell has one too.", "Energies are from the Fermi level, and states are counted down to −12 eV, or −17 for Y 4d, Sb 5s and Sb 5p. A shell may have gaps between its marks, so its centre is a mean and needn't be a level. Weight in a distant band can pull a mark far out, and the centre too.", "Densities of states are of both spins, and are converged to about 5%, except beside narrow peaks and in dips. Those at the Fermi level are averaged over about 0.1 eV, so beside a steep edge they take in its tail.", "The rest of the states lies in shells that aren't named, such as most elements' outer s, or in no orbital, as between the atoms. Most metals' empty p shells aren't projected on, so their neighbours' counts and shares take in part of that weight.", "The d shell of Y is wide enough to take in part of the neighbours' states, so its weight in the filled states and at the Fermi level can be too high.", "These states are calculated without spin–orbit coupling, which would split Sb 5p."], "values": {"filled_shells": {"Y 4d": {"electrons_per_atom": 2.0, "centre_eV": -2.82, "lower_mark_eV": null, "upper_mark_eV": -0.5}, "Rh 4d": {"electrons_per_atom": 8.5, "centre_eV": -2.6, "lower_mark_eV": -4.9, "upper_mark_eV": -1.0}, "Sb 5s": {"electrons_per_atom": 1.5, "centre_eV": -10.73, "lower_mark_eV": -11.4, "upper_mark_eV": -6.7}, "Sb 5p": {"electrons_per_atom": 3.2, "centre_eV": -4.53, "lower_mark_eV": -6.1, "upper_mark_eV": -1.5}}, "states_at_the_fermi_level_per_eV_per_atom": 0.74, "mean_states_per_eV_per_atom_in_ranges_from_the_fermi_level": {"−1.5 to 0 eV": 0.79, "−0.3 to 0 eV": 0.73, "0 to 0.3 eV": 0.61, "0 to 1.5 eV": 0.48}, "shares_at_the_fermi_level_percent": {"Rh 4d": 69, "Sb 5p": 15, "Y 4d": 9, "Sb 5s": 2, "the rest": 5}, "states_at_the_fermi_level_per_eV_per_atom_of_its_element": {"Y 4d": 0.74, "Rh 4d": 0.89, "Sb 5s": 0.046, "Sb 5p": 0.34}}, "structure": {"cell": {"a": 10.446, "c": 4.043}, "sites": [["Y", "2d", "1/3", "2/3", 0.2564], ["Rh", "6g", 0.065, 0.444, 0.7495], ["Rh", "6g", 0.1185, 0.2644, 0.2564], ["Sb", "1a", 0, 0, 0], ["Sb", "6g", 0.1143, 0.7093, 0.7534]], "relaxed_in": "r²SCAN", "starting_structure": "a guess, made by putting other elements into a known structure and scaling its cell"}, "ground_state": {"method": "r²SCAN", "program": "our DFT code", "energy_above_hull_meV_per_atom": 0, "magnetic_order": "none"}, "notes_on_the_results": {"notes": ["Part of Y 4d lies far down, among the s bands, which pull its lower mark down to −7.7 eV, so that isn't given as a value.", "Within 1.5 eV of the Fermi level the density of states, per eV and atom and averaged over about 0.1 eV, is highest (2.02) at the lower end of that range. Within 1.5 eV of the Fermi level it is lowest (0.30) at +1.35 eV."]}, "run_times": {"this_property": ["Our DFT code, r²SCAN single point with density of states (21 atoms, 144 k-points, 1,024-point k-mesh for the density of states): 2.2 min on 16 vCPUs (Intel Xeon)."]}}